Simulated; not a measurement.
{"formula": "La8O5N3", "space_group": "R-3m", "property": "orbital make-up of the electronic states", "method": {"name": "r²SCAN, with Löwdin's projections of the states", "program": "our DFT code", "known_error": "In our tests on 61 crystals, our DFT code and VASP agreed within 0.05 eV on a centre and 1 point on a share nine times in ten, but another choice of orbitals often changes a share by 10 to 60% of itself, and typically moves a centre by 0.1 eV, or by 0.3 for an early metal's d and 0.7 for a metal's p."}, "notes": ["Our DFT code projects the states on free atoms' orbitals, made orthogonal by Löwdin's method, and our own script averages over energy, so counts and shares are approximate.", "A shell's centre is the mean energy of the middle 80% of its filled states, over all its element's atoms, and its marks are the means around their 10% and 90% points. Its count includes its share of the bonds, so a formally empty shell has one too.", "What a shell has below the lowest energy that is counted, as in the 2s bands of N, O and F, is left out, so its count can be short.", "Energies are from the Fermi level, and states are counted down to −12 eV. A shell may have gaps between its marks, so its centre is a mean and needn't be a level. Weight in a distant band can pull a mark far out, and the centre too.", "Densities of states are of both spins, and are converged to about 5%, except beside narrow peaks and in dips. Those at the Fermi level are averaged over about 0.1 eV, so beside a steep edge they take in its tail.", "The rest of the states lies in shells that aren't named, such as most elements' outer s, or in no orbital, as between the atoms. Most metals' empty p shells aren't projected on, so their neighbours' counts and shares take in part of that weight.", "The d shell of La is wide enough to take in part of the neighbours' states, so its weight in the filled states and at the Fermi level can be too high.", "The f shell of La is empty in the free atom, so its count is mixed in from other states, and its weight in the filled states and at the Fermi level depends much on the projection."], "structure": {"cell": {"a": 7.356, "c": 18.014}, "sites": [["La", "6c", 0, 0, 0.2513], ["La", "18h", 0.1653, 0.8347, 0.5847], ["O", "3a", 0, 0, 0], ["O", "3b", 0, 0, 0.5], ["O", "9d", 0.5, 0, 0.5], ["N", "9e", 0.5, 0, 0]], "relaxed_in": "r²SCAN", "starting_structure": "a guess, made by putting other elements into another crystal's structure, and relaxing or resizing it with learned potentials"}, "values": {"filled_shells": {"La 5d": {"electrons_per_atom": 1.6, "centre_eV": -3.04, "lower_mark_eV": -5.4, "upper_mark_eV": -0.3}, "La 4f": {"electrons_per_atom": 0.2, "centre_eV": -2.94, "lower_mark_eV": -5.2, "upper_mark_eV": -0.2}, "O 2p": {"electrons_per_atom": 4.8, "centre_eV": -5.04, "lower_mark_eV": -5.6, "upper_mark_eV": -4.1}, "N 2p": {"electrons_per_atom": 3.9, "centre_eV": -2.97, "lower_mark_eV": -3.8, "upper_mark_eV": -2.6}}, "states_at_the_fermi_level_per_eV_per_atom": 0.29, "mean_states_per_eV_per_atom_in_ranges_from_the_fermi_level": {"−1.5 to 0 eV": 0.2, "−0.3 to 0 eV": 0.31, "0 to 0.3 eV": 0.34, "0 to 1.5 eV": 0.46}, "shares_at_the_fermi_level_percent": {"La 5d": 76, "La 4f": 15, "O 2p": 4, "N 2p": 3, "the rest": 2}, "states_at_the_fermi_level_per_eV_per_atom_of_its_element": {"La 5d": 0.43, "La 4f": 0.088, "O 2p": 0.036, "N 2p": 0.04}}, "ground_state": {"method": "r²SCAN", "program": "our DFT code", "energy_above_hull_meV_per_atom": 1, "magnetic_order": "none"}, "notes_on_the_results": {"notes": ["Within 1.5 eV of the Fermi level the density of states, per eV and atom and averaged over about 0.1 eV, is highest (0.55) at +1.45 eV. Within 1.5 eV of the Fermi level it is lowest (0.072) at the lower end of that range."]}, "run_times": {"this_property": ["Our DFT code, r²SCAN single point with density of states (16 atoms, 6×6×6 k-mesh, 11×11×11 k-mesh for the density of states): 36 s on 16 vCPUs (AMD EPYC)."]}}